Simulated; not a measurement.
{"series": "Wet etching by H₃O⁺ (hydrolysis), with 3 further water molecules: Si–F, with H or SiH₃ on the centre", "what_changes": "the number of SiH₃ groups on the centre", "about": "These values are gathered from the members' own records, and the series may have further members that aren't given here. A pair of members is compared in the methods that have both. The methods disagree on it if two put it in opposite orders, each by more than any stated margin, and it's otherwise too close to tell if one is within that margin. Signs are counted likewise. A percentage is null where the mean size is within the margin. Agreement between methods doesn't show that they're right.", "quantities": [{"quantity": "the free-energy barrier at 25 °C, in kJ/mol, as the largest rise from the separate reactants, their complex or an intermediate", "methods_and_checks": ["Each cluster is a free molecule, whose name gives the bond that breaks after a dash, or as atoms 1 and 2 of its SMILES, and one step's rate isn't a film's etch rate. The functionals' values are def2-TZVPD single points by PySCF 2.15.1, in SMD water unless another continuum is named, on B3LYP-D4's structures, which a learned potential proposed, and with B3LYP-D4's vibrations. Any CCSD(T) is Psi4 1.11's DLPNO, with MP2's correction to the basis limit and ωB97M-V's solvation. The separate reactants are the cluster alone, and the etchant with its waters, each at 1 mol/L but for water, which is pure. Every method's barrier is along the path whose top is the lowest found by ωB97M-V, though it may start from a minimum beside that path, and every method's highest free energy is on that same path, which needn't be the lowest by the other methods. These calculations missed their check against measurements. ωB97M-V's barriers are 13 kJ/mol (17%) off on average for molecules in water, and order 49 of 53 clearly different pairs rightly, but its differences are about as far off as the measured ones are large. Against films' etch rates it's 27 kJ/mol (30%) off for Si, Ge and their compounds, and 44 (54%) too low for metals' oxides. It orders only 24 of 35 clear pairs of films rightly, and wrongly makes nitride faster than silica in dilute HF, and Ge slower than Si in H₂O₂.", "H₃O⁺ has to stay beside the bond, and one of its own few waters attacks, so its barrier is probably higher than in a bath. ", "Water's own path also runs in such a bath, so a barrier above water's doesn't mean that this etchant slows the step."], "members": [{"member": "SiH₃–F", "note": "Associative.", "PBE0-D3(BJ)": 70.1, "r²SCAN-D4": 69.7, "LC-ωPBE-D3(BJ)": 69.6, "CCSD(T)": 79.7, "ωB97M-V in C-PCM": 73.6}, {"member": "SiH₂(SiH₃)–F", "note": "Associative.", "PBE0-D3(BJ)": 71.3, "r²SCAN-D4": 70.8, "LC-ωPBE-D3(BJ)": 69.0, "CCSD(T)": 82.2, "ωB97M-V in C-PCM": 77.5}, {"member": "SiH(SiH₃)₂–F", "note": "Associative.", "PBE0-D3(BJ)": 87.0, "r²SCAN-D4": 84.8, "LC-ωPBE-D3(BJ)": 85.9, "CCSD(T)": 99.6, "ωB97M-V in C-PCM": 91.8}, {"member": "Si(SiH₃)₃–F", "note": "Direct. Its record lists a doubt.", "PBE0-D3(BJ)": 89.3, "r²SCAN-D4": 91.5, "LC-ωPBE-D3(BJ)": 87.8, "CCSD(T)": 97.5, "ωB97M-V in C-PCM": 106.8}]}, {"quantity": "the path's highest free energy above the separate reactants at 25 °C, in kJ/mol", "methods_and_checks": ["Each cluster is a free molecule, whose name gives the bond that breaks after a dash, or as atoms 1 and 2 of its SMILES, and one step's rate isn't a film's etch rate. The functionals' values are def2-TZVPD single points by PySCF 2.15.1, in SMD water unless another continuum is named, on B3LYP-D4's structures, which a learned potential proposed, and with B3LYP-D4's vibrations. Any CCSD(T) is Psi4 1.11's DLPNO, with MP2's correction to the basis limit and ωB97M-V's solvation. The separate reactants are the cluster alone, and the etchant with its waters, each at 1 mol/L but for water, which is pure. Every method's barrier is along the path whose top is the lowest found by ωB97M-V, though it may start from a minimum beside that path, and every method's highest free energy is on that same path, which needn't be the lowest by the other methods. These calculations missed their check against measurements. ωB97M-V's barriers are 13 kJ/mol (17%) off on average for molecules in water, and order 49 of 53 clearly different pairs rightly, but its differences are about as far off as the measured ones are large. Against films' etch rates it's 27 kJ/mol (30%) off for Si, Ge and their compounds, and 44 (54%) too low for metals' oxides. It orders only 24 of 35 clear pairs of films rightly, and wrongly makes nitride faster than silica in dilute HF, and Ge slower than Si in H₂O₂.", "H₃O⁺ has to stay beside the bond, and one of its own few waters attacks, so its barrier is probably higher than in a bath. ", "Water's own path also runs in such a bath, so a barrier above water's doesn't mean that this etchant slows the step."], "members": [{"member": "SiH₃–F", "PBE0-D3(BJ)": 70.1, "r²SCAN-D4": 69.7, "LC-ωPBE-D3(BJ)": 69.6, "CCSD(T)": 79.7, "ωB97M-V in C-PCM": 73.6}, {"member": "SiH₂(SiH₃)–F", "PBE0-D3(BJ)": 71.3, "r²SCAN-D4": 70.8, "LC-ωPBE-D3(BJ)": 69.0, "CCSD(T)": 82.2, "ωB97M-V in C-PCM": 77.5}, {"member": "SiH(SiH₃)₂–F", "PBE0-D3(BJ)": 87.0, "r²SCAN-D4": 84.8, "LC-ωPBE-D3(BJ)": 85.9, "CCSD(T)": 99.6, "ωB97M-V in C-PCM": 91.8}, {"member": "Si(SiH₃)₃–F", "PBE0-D3(BJ)": 89.3, "r²SCAN-D4": 91.5, "LC-ωPBE-D3(BJ)": 87.8, "CCSD(T)": 97.5, "ωB97M-V in C-PCM": 106.8}]}]}